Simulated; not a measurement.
{"material": "amorphous Si₄₉La₂₉Sc₂₂ oxynitride with 12% N", "family": "silicate, aluminate and oxynitride glasses", "design": {"Al": 0, "Mg": 0, "Sr": 0, "La": 29, "Y": 0, "Sc": 22, "Ta": 0, "Ti": 0, "nitrogen": 12}, "nominal_atomic_percent": {"Si": 18.52, "La": 10.96, "Sc": 8.31, "O": 54.74, "N": 7.46}, "method": "One small cell of this glass, which a learned potential quenched from the melt. r²SCAN in the DFT code relaxed the atoms without spin, in a cell whose volume the potential had set, and HSE06 was run on the result. A gap lies between a cell's highest filled and lowest empty levels at Γ, so tail and defect states count. The formation energy is from the elements' crystals and O₂ and N₂ molecules, with no correction. The quench is many orders of magnitude faster than any real melt's, and the glass has no hydrogen or pores, so a deposited film may be denser or lighter. This composition may crystallise, unmix or lose nitrogen when it is really melted.", "check_against_measurements": "None of these values has been checked against measurements.", "atoms_in_the_cell": {"La": 9, "N": 6, "O": 45, "Sc": 7, "Si": 15}, "shows_crystalline_order": false, "formation_energy_ev_per_atom": -3.117, "r2scan_gap_ev": 3.95, "hse06_gap_ev": 5.023, "relaxation": {"converged": true, "steps": 7, "energy_change_ev": -0.102, "largest_force_left_ev_per_angstrom": 0.049}, "structure_from_the_learned_potential": {"cubic_cell_side_angstrom": 10.4, "positions_angstrom": {"La": [[6.609, 4.835, 5.244], [6.597, 8.107, 0.384], [3.739, 4.419, 1.218], [8.418, 7.875, 3.969], [10.175, 2.644, 0.41], [3.933, 9.197, 8.235], [9.767, 6.914, 7.773], [2.571, 4.876, 5.58], [3.811, 0.31, 1.679]], "N": [[8.042, 5.978, 9.697], [1.176, 5.02, 3.496], [6.227, 4.402, 8.077], [9.508, 0.152, 2.976], [0.949, 0.527, 0.651], [9.127, 2.538, 5.64]], "O": [[1.626, 10.357, 3.265], [8.44, 7.211, 1.643], [10.326, 9.344, 8.796], [3.008, 2.505, 2.355], [5.708, 8.8, 6.433], [4.201, 0.745, 6.814], [7.719, 1.194, 1.031], [6.239, 1.419, 9.069], [6.1, 6.826, 4.007], [0.868, 3.139, 7.332], [6.451, 2.471, 5.916], [9.883, 8.49, 6.024], [5.319, 2.512, 0.885], [0.348, 8.585, 1.563], [0.083, 6.73, 10.226], [7.813, 8.722, 8.147], [4.384, 8.797, 3.276], [2.117, 6.699, 1.507], [7.384, 1.586, 3.646], [7.708, 3.336, 10.142], [5.052, 6.708, 1.607], [1.428, 5.887, 7.45], [9.643, 4.906, 1.453], [8.954, 4.205, 7.935], [8.793, 5.328, 3.954], [4.389, 1.048, 3.931], [2.043, 8.607, 9.995], [2.261, 2.42, 4.905], [4.826, 9.511, 10.379], [4.4, 3.82, 4.208], [10.028, 2.975, 2.873], [2.92, 8.971, 5.978], [5.704, 7.152, 8.388], [3.404, 6.413, 3.662], [0.948, 7.624, 3.861], [9.385, 1.609, 8.276], [7.829, 0.126, 5.807], [0.665, 0.524, 6.031], [2.163, 0.428, 8.642], [3.43, 3.216, 7.515], [4.544, 5.729, 6.553], [1.732, 3.801, 10.387], [7.069, 9.485, 2.491], [7.57, 6.783, 6.39], [3.892, 5.411, 9.249]], "Sc": [[0.231, 1.661, 4.297], [4.531, 9.8, 5.136], [9.255, 10.188, 7.214], [2.273, 1.568, 6.905], [5.314, 2.348, 7.566], [1.202, 9.164, 5.109], [2.156, 4.397, 8.587]], "Si": [[7.706, 1.643, 5.268], [7.897, 0.478, 2.545], [4.789, 7.223, 3.135], [9.649, 2.835, 7.235], [0.478, 10.128, 2.093], [3.577, 2.454, 3.887], [6.748, 7.899, 7.249], [9.98, 4.601, 3.1], [1.82, 6.501, 3.14], [5.04, 5.601, 8.097], [1.124, 10.04, 9.61], [7.648, 4.514, 8.965], [9.071, 6.172, 0.595], [6.651, 2.076, 0.079], [1.187, 7.643, 0.587]]}}, "structure_relaxed_by_dft": {"cubic_cell_side_angstrom": 10.4, "positions_angstrom": {"La": [[6.58, 4.823, 5.26], [6.6, 8.123, 0.373], [3.735, 4.426, 1.227], [8.416, 7.865, 3.987], [10.152, 2.638, 0.456], [3.954, 9.18, 8.244], [9.798, 6.928, 7.783], [2.575, 4.857, 5.583], [3.779, 0.282, 1.691]], "N": [[8.066, 5.953, 9.695], [1.184, 5.026, 3.488], [6.238, 4.383, 8.088], [9.518, 0.261, 2.927], [0.955, 0.52, 0.624], [9.13, 2.527, 5.63]], "O": [[1.611, 10.353, 3.255], [8.443, 7.232, 1.63], [10.338, 9.329, 8.762], [3.005, 2.501, 2.346], [5.686, 8.76, 6.462], [4.223, 0.727, 6.824], [7.648, 1.179, 1.025], [6.211, 1.423, 9.072], [6.083, 6.835, 4.015], [0.881, 3.139, 7.29], [6.449, 2.467, 5.918], [9.876, 8.488, 6.015], [5.319, 2.597, 0.859], [0.323, 8.599, 1.58], [0.085, 6.739, 10.242], [7.791, 8.724, 8.169], [4.401, 8.809, 3.257], [2.113, 6.725, 1.524], [7.359, 1.616, 3.643], [7.739, 3.309, 10.13], [5.042, 6.696, 1.61], [1.423, 5.874, 7.454], [9.636, 4.92, 1.466], [8.973, 4.179, 7.932], [8.813, 5.358, 3.974], [4.377, 1.042, 3.931], [2.033, 8.606, 10.003], [2.276, 2.419, 4.897], [4.829, 9.515, 10.383], [4.411, 3.809, 4.187], [10.011, 3.001, 2.899], [2.945, 9.002, 5.95], [5.704, 7.133, 8.429], [3.395, 6.442, 3.689], [0.93, 7.637, 3.859], [9.419, 1.583, 8.266], [7.818, 0.116, 5.765], [0.649, 0.519, 6.01], [2.179, 0.399, 8.618], [3.434, 3.193, 7.505], [4.56, 5.71, 6.569], [1.709, 3.813, 10.391], [7.108, 9.493, 2.54], [7.572, 6.778, 6.415], [3.892, 5.366, 9.251]], "Sc": [[0.249, 1.671, 4.301], [4.575, 9.812, 5.141], [9.24, 10.175, 7.194], [2.283, 1.542, 6.894], [5.314, 2.326, 7.561], [1.217, 9.17, 5.105], [2.148, 4.374, 8.587]], "Si": [[7.698, 1.648, 5.261], [7.881, 0.517, 2.543], [4.786, 7.231, 3.127], [9.667, 2.813, 7.225], [0.468, 10.149, 2.078], [3.58, 2.451, 3.868], [6.743, 7.875, 7.282], [9.983, 4.622, 3.107], [1.814, 6.519, 3.153], [5.05, 5.581, 8.115], [1.128, 10.033, 9.584], [7.673, 4.492, 8.957], [9.072, 6.175, 0.602], [6.633, 2.098, 0.068], [1.174, 7.661, 0.608]]}}, "run_times": ["a learned potential's quench at 7 K/ps in LAMMPS, 4 melts to a run, 4 runs (397 to 402 atoms): 2,576 to 5,337 s each on 4 vCPUs (AMD EPYC, Intel Xeon).", "a learned potential's quench of 6 small cells in LAMMPS (82 atoms): 273 s on 4 vCPUs (AMD EPYC).", "r²SCAN relaxation, 6 runs (77 to 82 atoms): 35 to 75 s each on 16 vCPUs (AMD EPYC).", "r²SCAN single point, 6 runs (77 to 82 atoms): 11 to 13 s each on 16 vCPUs (AMD EPYC, Intel Xeon).", "HSE06 single point, 6 runs (77 to 82 atoms): 21 to 33 s each on 16 vCPUs (AMD EPYC, Intel Xeon)."]}